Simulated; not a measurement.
{"property": "how strain changes a point defect's energies", "host": "α-Al2O3", "formula": "Al2O3", "defect": "C on a site of O paired with Zn on a site of Al", "symbol": "C_O–Zn_Al", "method": "Plane-wave PAW DFT, in a supercell of 190 sites with one k-point away from Γ, Gaussian smearing of 0.01 eV and no symmetry, at 0 K and without vibrations, dispersion or spin–orbit coupling. Each charge starts from its own lowest site, structure and spin, which a search of many sites, rebonded shapes and random moves had found in r²SCAN and HSE06, without strain and with an older build. HSE06 relaxed the atoms to 0.005 eV/Å without strain, and to 0.01 at each strain of the series. DD-r²SCAN and r²SCAN each moved the atoms again, without strain. Each method has its own lattice and elastic constants, and its cutoff's middle is 510 eV in HSE06, 570 eV in DD-r²SCAN and 570 eV in r²SCAN. DD-r²SCAN is a dielectric-dependent global hybrid on r²SCAN, whose 32.2% of exact exchange is the inverse of r²SCAN's optical permittivity. G₀W₀ gives only the slope of the host's gap, on r²SCAN's orbitals and lattice and among 4×4×4 k-points. Each relaxed cell was searched for lower electronic states, with an open shell's net spin held. A strained one starts from the unstrained structure and magnetic order, so another form may come lower under strain. Dipoles come from the stress less the perfect supercell's, averaged over the defect's own symmetry. Charged formation energies have Kumagai and Oba's correction, with r²SCAN's static permittivity and its slope in the strain. Their dipoles take the band edge's own slope, in place of the program's estimated offset.", "known_error": "Against measurements, and as a share of their mean size, HSE06 missed the volumes of 12 dopants in Si, Ge, GaAs and diamond by 20% on average, the pressure shifts of 16 levels in Si, Ge, GaAs and InP by 19%, and the traceless dipoles of 6 defects in Si and diamond by 26%, with every clear sign right. Most of those levels' shifts are largely the band's own. No other host was checked, and so no oxide or nitride.", "definitions": "Strain and stress are positive in tension. The conventional cell's a lies along x and its b in the plane of x and y, and tensors are listed as xx, yy, zz, yz, xz and xy. The elastic dipole is minus the formation energy's slope in the strain, with the atoms' chemical potentials fixed. The relaxation volume is that energy's slope in the pressure, where 1 Å³ is 6.24 meV/GPa. It's the crystal's change of volume at a fixed number of sites. An atom's listed neighbours are only its nearest, and may leave out bonds that are over about a tenth longer. A charged defect's values depend on where its electrons go, and have the Fermi level tied to the valence band's top unless they name the conduction band. Where a strain splits either edge, dipoles and slopes take its mean, while the series takes the highest valence state and the lowest conduction one. Under biaxial strain the crystal is a film on the named plane with a free face, and under uniaxial stress a bar along the named direction with free sides, both by linear elasticity. Slopes are for the printed orientation under each equivalent plane or direction. The series takes at each sign the one that lowers the energy most, as if the defect could turn. Each charge is oriented and turned by itself, so the difference of two charges' printed slopes needn't be a level's. The values hold only for the printed form and its copies under the host's symmetry. Any form on an unlike site or along an unlike bond wasn't strained, though it can lie close in energy and have slopes of the other sign.", "notes": ["By the search it can also take the charge -3, -2, +3 and +5, at which it wasn't strained.", "All the methods share a supercell and k-point that needn't have the host's symmetry. Where an unpaired electron has nearly equal orbitals to choose from, that can pick one or turn the dipole."], "host_crystal": {"space_group": "R-3c", "a_b_c_Å": {"HSE06": [4.753, 4.753, 12.98], "DD-r²SCAN": [4.719, 4.719, 12.89], "r²SCAN": [4.759, 4.759, 12.996]}, "volume_per_atom_Å3": {"HSE06": 8.46, "DD-r²SCAN": 8.29, "r²SCAN": 8.5}, "bulk_modulus_GPa": {"HSE06": 258, "DD-r²SCAN": 277, "r²SCAN": 255}, "elastic_constants_in_HSE06_GPa": {"C11": 500, "C12": 166, "C13": 121, "C14": 21, "C24": -21, "C33": 503, "C44": 150, "C56": 21, "C66": 167}, "band_gap_eV": {"HSE06": 8.17, "DD-r²SCAN": 10.51, "r²SCAN": 7.15}, "gap_under_pressure_meV_per_GPa": {"HSE06": 51.3, "DD-r²SCAN": 50.2, "r²SCAN": 49.6, "G₀W₀": 56.8}, "dipole_to_add_per_unit_charge_for_the_conduction_band_in_HSE06_eV": [17.6, 17.6, 5.3, 0.0, 0.0, 0.0]}, "states": [{"charge": 2, "net_spin_μB": 1, "structure_in_HSE06": {"point_group_within_0.04_Å": "1", "in_words": "One Zn has 2 O at 1.84 to 1.92 Å, 1 C at 2.11 Å and 1 O at 2.12 Å, and lies 0.29 Å from a site of Al, which in the perfect crystal has 6 neighbours at a mean 1.91 Å. One C lies between the sites, with 2 O at 1.41 to 1.42 Å. A site of O, which in the perfect crystal has 4 neighbours at a mean 1.91 Å, is empty, with 1 Zn at 1.84 Å and 3 Al at 2.02 to 2.13 Å from its middle. The host's other largest moves are O by 0.54 Å and O by 0.38 Å. The largest moments, in μB, are 0.48 on C and 0.10 on O.", "nearest_atoms_Å": ["C -0.78 0.37 -0.50", "Zn 0.80 -0.95 -0.04", "O -0.97 -0.68 -1.42", "O -0.88 1.53 -1.30", "O 2.54 -1.01 0.57", "O -0.34 -2.36 0.58", "Al -1.84 0.42 1.40", "Al 0.93 1.87 -0.84", "O 1.43 -2.14 -1.68", "Al 0.75 1.95 1.98"]}, "Bader_charges_and_volumes_in_HSE06": "Zn +1.32 e and 8.8 Å³; C +0.35 e and 8.6 Å³; the perfect host's Al +2.59 e and 3.1 Å³; the perfect host's O -1.72 e and 12.0 Å³", "elastic_dipole_eV": {"HSE06": [20.4, 7.7, 24.7, -3.6, 0.0, 3.8], "DD-r²SCAN": [21.1, 7.8, 25.3, -3.7, -0.1, 3.8], "r²SCAN": [20.0, 7.3, 24.6, -3.4, 0.0, 3.8]}, "relaxation_volume_Å3": {"HSE06": 11.1, "DD-r²SCAN": 10.6, "r²SCAN": 11.0}, "relaxation_volume_with_the_Fermi_level_at_the_conduction_band_Å3": {"HSE06": 27.5, "DD-r²SCAN": 26.7, "r²SCAN": 26.9}, "slopes_of_the_formation_energy": {"meV_per_%_of_biaxial_strain": {"(0 0 1)": {"HSE06": -161, "DD-r²SCAN": -167, "r²SCAN": -157}}, "meV_per_%_of_strain_under_uniaxial_stress": {"[1 0 0]": {"HSE06": -146, "DD-r²SCAN": -152, "r²SCAN": -144}, "[0 1 0]": {"HSE06": 31, "DD-r²SCAN": 30, "r²SCAN": 32}, "[1 1 0]": {"HSE06": -54, "DD-r²SCAN": -56, "r²SCAN": -54}}}}, {"charge": 1, "net_spin_μB": 0, "structure_in_HSE06": {"point_group_within_0.1_Å": "1", "in_words": "One Zn has 2 O at 1.85 to 1.96 Å, 1 C at 2.02 Å and 1 O at 2.20 Å, and lies 0.32 Å from a site of Al, which in the perfect crystal has 6 neighbours at a mean 1.91 Å. One C lies between the sites, with 2 O at 1.52 to 1.53 Å, 1 Zn at 2.02 Å and 2 Al at 2.02 to 2.15 Å. A site of O, which in the perfect crystal has 4 neighbours at a mean 1.91 Å, is empty, with 1 Zn at 1.75 Å and 3 Al at 1.99 to 2.11 Å from its middle. The host's other largest moves are O by 0.48 Å and O by 0.37 Å.", "nearest_atoms_Å": ["C -0.73 0.39 -0.41", "Zn 0.78 -0.92 -0.07", "O -0.93 1.57 -1.34", "O -0.95 -0.72 -1.45", "O 2.53 -1.07 0.51", "O -0.35 -2.40 0.53", "Al -1.87 0.37 1.25", "Al 0.89 1.72 -0.90", "Al 0.71 1.89 1.90", "O 1.42 -2.20 -1.74"]}, "Bader_charges_and_volumes_in_HSE06": "Zn +1.29 e and 8.7 Å³; C -0.37 e and 9.8 Å³", "elastic_dipole_eV": {"HSE06": [23.3, 6.3, 13.8, -2.7, -1.5, 1.6], "DD-r²SCAN": [24.4, 6.5, 13.9, -2.7, -1.9, 1.5], "r²SCAN": [23.1, 6.2, 13.7, -2.5, -1.6, 1.7]}, "relaxation_volume_Å3": {"HSE06": 9.0, "DD-r²SCAN": 8.6, "r²SCAN": 9.0}, "relaxation_volume_with_the_Fermi_level_at_the_conduction_band_Å3": {"HSE06": 17.2, "DD-r²SCAN": 16.7, "r²SCAN": 16.9}, "slopes_of_the_formation_energy": {"meV_per_%_of_biaxial_strain": {"(0 0 1)": {"HSE06": -230, "DD-r²SCAN": -242, "r²SCAN": -228}}, "meV_per_%_of_strain_under_uniaxial_stress": {"[1 0 0]": {"HSE06": -196, "DD-r²SCAN": -206, "r²SCAN": -194}, "[0 1 0]": {"HSE06": -2, "DD-r²SCAN": -5, "r²SCAN": -2}, "[1 1 0]": {"HSE06": -43, "DD-r²SCAN": -45, "r²SCAN": -45}}}}, {"charge": -1, "net_spin_μB": 2, "structure_in_HSE06": {"point_group_within_0.04_Å": "1", "in_words": "One Zn has 3 O at 1.94 to 1.96 Å, 1 C at 2.14 Å and 2 O at 2.16 to 2.26 Å, and lies 0.18 Å from a site of Al, which in the perfect crystal has 6 neighbours at a mean 1.91 Å. One C has 3 Al at 1.91 to 2.07 Å and 1 Zn at 2.14 Å, and lies on a site of O, which in the perfect crystal has 4 neighbours at a mean 1.91 Å. The largest moments, in μB, are 1.15 on C, 0.13 on Zn, 0.11 on Al and 0.10 on Al.", "nearest_atoms_Å": ["Zn 0.38 0.66 0.75", "C -0.38 -0.66 -0.75", "Al -2.04 -0.68 0.20", "Al 0.52 -2.12 -1.66", "O -1.39 0.55 1.54", "O 1.23 2.26 1.46", "O 1.45 -0.82 1.45", "Al 0.53 0.66 -2.05", "O -0.27 1.98 -0.82", "O 1.99 0.65 -0.84"]}, "Bader_charges_and_volumes_in_HSE06": "Zn +1.35 e and 8.1 Å³; C -1.61 e and 14.0 Å³", "elastic_dipole_eV": {"HSE06": [23.2, 16.5, 12.7, 0.9, -5.6, -1.7], "DD-r²SCAN": [24.3, 17.5, 13.5, 1.2, -5.9, -1.8], "r²SCAN": [22.6, 15.8, 12.0, 0.8, -5.5, -1.7]}, "relaxation_volume_Å3": {"HSE06": 10.8, "DD-r²SCAN": 10.6, "r²SCAN": 10.4}, "relaxation_volume_with_the_Fermi_level_at_the_conduction_band_Å3": {"HSE06": 2.5, "DD-r²SCAN": 2.5, "r²SCAN": 2.5}, "slopes_of_the_formation_energy": {"meV_per_%_of_biaxial_strain": {"(0 0 1)": {"HSE06": -336, "DD-r²SCAN": -353, "r²SCAN": -328}}, "meV_per_%_of_strain_under_uniaxial_stress": {"[1 0 0]": {"HSE06": -159, "DD-r²SCAN": -166, "r²SCAN": -158}, "[0 1 0]": {"HSE06": -108, "DD-r²SCAN": -114, "r²SCAN": -105}, "[1 1 0]": {"HSE06": -87, "DD-r²SCAN": -93, "r²SCAN": -84}}}}], "levels": [{"transition": "(+2/+1)", "above_the_valence_band_eV": {"HSE06": 3.03, "DD-r²SCAN": 4.15, "r²SCAN": 2.26}, "growth_of_its_distance_from_the_valence_band_meV_per_GPa": {"HSE06": -13, "DD-r²SCAN": -12, "r²SCAN": -13}, "growth_of_its_distance_from_the_conduction_band_meV_per_GPa": {"HSE06": 64, "DD-r²SCAN": 63, "r²SCAN": 62}}, {"transition": "(+1/-1)", "notes": ["These charges' lowest forms are different centres, on unlike sites, along unlike axes or with their parts exchanged. So this level and its shifts hold only if the defect can move from one to the other."], "above_the_valence_band_eV": {"HSE06": 3.39, "DD-r²SCAN": 4.28, "r²SCAN": 2.42}, "growth_of_its_distance_from_the_valence_band_meV_per_GPa": {"HSE06": 5, "DD-r²SCAN": 6, "r²SCAN": 5}, "growth_of_its_distance_from_the_conduction_band_meV_per_GPa": {"HSE06": 46, "DD-r²SCAN": 44, "r²SCAN": 45}}], "agreement_of_the_methods": "Each of the defect's volumes and slopes has 3 methods. Of the 21 that aren't close to zero, they agree on every sign, and their range is a median 5% of the largest size. They agree on the order of the charges' volumes.", "series_in_HSE06": {"hydrostatic_pressure": {"volume_change_%": [-1.5, 0.0, 1.5], "pressure_GPa": [3.99, 0.0, -3.74], "band_gap_eV": [8.369, 8.17, 7.973], "charge_+2": {"change_in_formation_energy_meV": [266, 0, -269], "the_same_at_the_conduction_band_meV": [664, 0, -663], "mean_distance_from_Zn_to_its_2_nearest_O_Å": [1.872, 1.88, 1.889], "mean_distance_from_C_to_its_2_nearest_O_Å": [1.412, 1.413, 1.413]}, "charge_+1": {"change_in_formation_energy_meV": [216, 0, -219], "the_same_at_the_conduction_band_meV": [415, 0, -416], "mean_distance_from_Zn_to_its_2_nearest_O_Å": [1.893, 1.903, 1.913], "mean_distance_from_C_to_its_2_nearest_O_Å": [1.527, 1.528, 1.53]}, "charge_-1": {"change_in_formation_energy_meV": [261, 0, -258], "mean_distance_from_Zn_to_its_4_nearest_O_Å": [1.99, 2.001, 2.012], "mean_distance_from_C_to_its_3_nearest_Al_Å": [1.96, 1.971, 1.982]}, "(+2/+1)_above_the_valence_band_eV": [2.98, 3.03, 3.08], "(+1/-1)_between_different_centres_above_the_valence_band_eV": [3.414, 3.391, 3.372]}, "biaxial_strain_on_(0 0 1)": {"strain_%": [-2.0, -1.0, 0.0, 1.0, 2.0], "stress_GPa": [-13.01, -6.29, 0.0, 5.88, 11.37], "volume_change_per_unit_strain": 1.52, "band_gap_eV": [8.594, 8.408, 8.17, 7.843, 7.519], "rise_of_the_valence_top_beyond_its_mean_slope_meV": [222, 88, 0, -2, -6], "charge_+2": {"change_in_formation_energy_meV": [738, 330, 0, -173, -370], "the_same_at_the_conduction_band_meV": [1586, 806, 0, -827, -1672], "mean_distance_from_Zn_to_its_2_nearest_O_Å": [1.86, 1.87, 1.88, 1.891, 1.901], "mean_distance_from_C_to_its_2_nearest_O_Å": [1.41, 1.412, 1.413, 1.413, 1.413]}, "charge_+1": {"change_in_formation_energy_meV": [673, 316, 0, -235, -480], "the_same_at_the_conduction_band_meV": [1097, 553, 0, -562, -1131], "mean_distance_from_Zn_to_its_2_nearest_O_Å": [1.879, 1.891, 1.903, 1.916, 1.93], "mean_distance_from_C_to_its_2_nearest_O_Å": [1.522, 1.525, 1.528, 1.531, 1.533]}, "charge_-1": {"change_in_formation_energy_meV": [437, 245, 0, -337, -676], "mean_distance_from_Zn_to_its_4_nearest_O_Å": [1.978, 1.989, 2.001, 2.013, 2.026], "mean_distance_from_C_to_its_3_nearest_Al_Å": [1.948, 1.959, 1.971, 1.983, 1.995]}, "(+2/+1)_above_the_valence_band_eV": [2.965, 3.016, 3.03, 2.969, 2.92], "(+1/-1)_between_different_centres_above_the_valence_band_eV": [3.273, 3.356, 3.391, 3.34, 3.293]}, "uniaxial_stress_along_[1 0 0]_unless_another_is_named": {"strain_%": [-1.0, 0.0, 1.0], "stress_GPa": [-4.3, 0.0, 4.23], "volume_change_per_unit_strain": 0.53, "band_gap_eV": [8.242, 8.17, 8.053], "rise_of_the_valence_top_beyond_its_mean_slope_meV": [40, 0, 0], "charge_+2": {"direction": ["[0 1 0]", null, "[1 0 0]"], "change_in_formation_energy_meV": [46, 0, -148], "the_same_at_the_conduction_band_meV": [190, 0, -382], "mean_distance_from_Zn_to_its_2_nearest_O_Å": [1.877, 1.88, 1.887], "mean_distance_from_C_to_its_2_nearest_O_Å": [1.411, 1.413, 1.412]}, "charge_+1": {"direction": ["[0 1 0]", null, "[1 0 0]"], "change_in_formation_energy_meV": [40, 0, -198], "the_same_at_the_conduction_band_meV": [112, 0, -315], "mean_distance_from_Zn_to_its_2_nearest_O_Å": [1.9, 1.903, 1.91], "mean_distance_from_C_to_its_2_nearest_O_Å": [1.525, 1.528, 1.528]}, "charge_-1": {"direction": ["[1 1 0]", null, "[1 0 0]"], "change_in_formation_energy_meV": [45, 0, -161], "mean_distance_from_Zn_to_its_4_nearest_O_Å": [2.0, 2.001, 2.005], "mean_distance_from_C_to_its_3_nearest_Al_Å": [1.968, 1.971, 1.977]}, "(+2/+1)_above_the_valence_band_eV": [3.025, 3.03, 2.98], "(+1/-1)_between_different_centres_above_the_valence_band_eV": [3.394, 3.391, 3.41]}}, "run_times": ["HSE06 relaxation and search for lower states of the perfect supercell, in the DFT code (190 atoms): 35 s on one H200.", "HSE06 relaxation and search for lower states, in the DFT code, 3 runs (190 atoms): 26 to 36 s each on one H100.", "HSE06 relaxations and searches for lower states under strain of the perfect supercell, in the DFT code (190 atoms): 43 s on one H100.", "HSE06 relaxations and searches for lower states under strain of the perfect supercell, in the DFT code, 4 runs (190 atoms): 38 to 74 s each on one H200.", "HSE06 relaxations and searches for lower states under strain, in the DFT code, 3 runs (190 atoms): 159 to 169 s each on one H100.", "DD-r²SCAN relaxation and search for lower states of the perfect supercell, in the DFT code (190 atoms): 36 s on one H200.", "DD-r²SCAN relaxation and search for lower states, in the DFT code, 3 runs (190 atoms): 36 to 38 s each on one H100.", "r²SCAN relaxation and search for lower states of the perfect supercell, in the DFT code (190 atoms): 118 s on 8 vCPUs (AMD EPYC).", "r²SCAN relaxation and search for lower states, in the DFT code, 3 runs (190 atoms): 160 to 344 s each on 8 vCPUs (AMD EPYC 9755)."]}